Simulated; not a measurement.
{"formula": "Ca2GaTaO6", "space_group": "P2_1/c", "property": "orbital make-up of the electronic states", "method": {"name": "r²SCAN, with Löwdin's projections of the states", "program": "our DFT code", "known_error": "In our tests on 61 crystals, our DFT code and VASP agreed within 0.05 eV on a centre and 1 point on a share nine times in ten, but another choice of orbitals often changes a share by 10 to 60% of itself, and typically moves a centre by 0.1 eV, or by 0.3 for an early metal's d and 0.7 for a metal's p."}, "notes": ["Our DFT code projects the states on free atoms' orbitals, made orthogonal by Löwdin's method, and our own script averages over energy, so counts and shares are approximate.", "A shell's centre is the mean energy of the middle 80% of its filled states, over all its element's atoms, and its marks are the means around their 10% and 90% points. Its count includes its share of the bonds, so a formally empty shell has one too.", "What a shell has below the lowest energy that is counted, as in the 2s bands of N, O and F, is left out, so its count can be short.", "Energies are from the valence-band top, and states are counted down to −12 eV, or −17 for Ga 4s. A shell may have gaps between its marks, so its centre is a mean and needn't be a level. Weight in a distant band can pull a mark far out, and the centre too.", "The shares of the highest filled and the lowest empty state are means over any states that are degenerate with them. Those within 0.3 eV can differ, since a flatter band nearby can outweigh that state.", "The rest of the states lies in shells that aren't named, such as most elements' outer s, or in no orbital, as between the atoms. Most metals' empty p shells aren't projected on, so their neighbours' counts and shares take in part of that weight.", "The empty d shell of Ca is projected on for the shares, and not for the counts.", "The d shell of Ca is wide enough to take in part of the neighbours' states, so its weight in the filled states can be too high.", "These states are calculated without spin–orbit coupling, which would split Ta 5d.", "The remaining notes are on the crystal's structure and ground state.", "In a wide-gap oxide of Ti, V, Nb, Ta, Mo or W, the gap in r²SCAN is typically 0 to 15% below the measured edge of absorption, by our tests."], "structure": {"cell": {"a": 5.404, "b": 5.514, "c": 9.388, "beta": 124.96}, "sites": [["Ca", "4e", 0.2383, 0.045, 0.7486], ["Ga", "2a", 0, 0, 0], ["Ta", "2d", 0.5, 0, 0.5], ["O", "4e", 0.1639, 0.2073, 0.4573], ["O", "4e", 0.2494, 0.7086, 0.4555], ["O", "4e", 0.3332, 0.023, 0.2498]], "relaxed_in": "r²SCAN", "starting_structure": "a guess, made by putting other elements into a known structure and scaling its cell"}, "values": {"filled_shells": {"Ga 4s": {"electrons_per_atom": 0.5, "centre_eV": -5.8, "lower_mark_eV": -9.4, "upper_mark_eV": -4.1}, "Ga 4p": {"electrons_per_atom": 0.7, "centre_eV": -3.59, "lower_mark_eV": -4.4, "upper_mark_eV": -1.5}, "Ta 5d": {"electrons_per_atom": 2.4, "centre_eV": -3.26, "lower_mark_eV": -4.6, "upper_mark_eV": -1.8}, "O 2p": {"electrons_per_atom": 5.1, "centre_eV": -1.75, "lower_mark_eV": -4.2, "upper_mark_eV": -0.2}}, "shares_within_0.3_eV_of_the_valence_band_top_percent": {"O 2p": 95, "Ca 3d": 2, "the rest": 2}, "shares_within_0.3_eV_of_the_conduction_band_bottom_percent": {"Ta 5d": 64, "O 2p": 18, "Ca 3d": 7, "Ga 4s": 4, "Ga 4p": 2, "the rest": 5}, "shares_of_the_highest_filled_state_percent": {"O 2p": 95, "Ca 3d": 2, "the rest": 2}, "shares_of_the_lowest_empty_state_percent": {"Ta 5d": 58, "Ga 4s": 17, "O 2p": 14, "Ca 3d": 3, "the rest": 8}}, "ground_state": {"method": "r²SCAN", "program": "our DFT code", "energy_above_hull_meV_per_atom": 0, "magnetic_order": "none"}, "run_times": {"this_property": ["Our DFT code, r²SCAN single point with density of states, 2 runs (20 atoms, 100 k-points, 800-point k-mesh for the density of states): 39 to 44 s each on 16 vCPUs (AMD EPYC).", "Of these, the runs added for the analysis of the shells (methods run: r²SCAN) used 12 vCPU-minutes.", "Of these, the runs added for the analysis of the band edges (methods run: r²SCAN) used 10 vCPU-minutes.", "A calculation may also rest on runs that weren't added for it."]}}